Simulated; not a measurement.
{"formula": "Ag2ZnO4", "space_group": "I4_1/a", "property": "effective masses", "method": {"name": "r²SCAN without spin–orbit coupling or phonons, as the bare bands' conductivity masses, averaged over each edge's carriers at 300 K", "program": "The DFT code and BoltzTraP2 26.3.1", "known_error": "We have no test on the edges of a gap that may lie between d levels, whose masses depend strongly on the functional."}, "notes": ["A carrier's mass is the harmonic mean over directions.", "The distance to the next band is the least at one k-point, among the states within 0.1 eV of the edge.", "Coordinates of k are in the reciprocal axes of the conventional cell.", "The remaining notes are on the crystal's structure and ground state.", "The gap of an oxide of Zn, Cd, In or tetravalent Sn in r²SCAN is often half the real one."], "caution": "Some of these results are doubtful; see the notes after them.", "structure": {"origin_choice": 2, "cell": {"a": 5.584, "c": 10.382}, "sites": [["Ag", "8c", 0, 0, 0], ["Zn", "4b", 0, 0.25, 0.625], ["O", "16f", 0.1885, 0.0622, 0.8381]], "relaxed_in": "r²SCAN", "starting_structure": "a guess, made by putting other elements into a structure that a learned potential had relaxed, and scaling its cell"}, "values": {"electron_mass_mₑ": 2.0, "electron_masses_by_direction_mₑ": {"in the ab plane": 2.2, "along c": 1.7}, "electron_density_of_states_mass_mₑ": 7.0, "effective_density_of_conduction_states_at_300_K_per_cm3": 4.6e+20, "conduction_bottom_at": "near k = (0.4, 0.07, 0.42)", "distance_to_the_next_conduction_band_eV": 0.26, "hole_mass_mₑ": 2.8, "hole_masses_by_direction_mₑ": {"in the ab plane": 2.0, "along c": 10}, "hole_density_of_states_mass_mₑ": 7.9, "effective_density_of_valence_states_at_300_K_per_cm3": 5.6e+20, "valence_top_at": "near k = (0.63, 0.1, 0.01)", "distance_to_the_next_valence_band_eV": 0.19}, "ground_state": {"method": "r²SCAN", "program": "dft", "energy_above_hull_meV_per_atom": 115, "magnetic_order": "none"}, "notes_on_the_results": {"notes": ["HSE06 puts the conduction bottom at Γ, so the electrons' masses may differ from these.", "The gap of these bands, 1.05 eV, is well under HSE06's with spin–orbit coupling, 2.18, so their edges may be other states than the real ones, or have other shapes."]}, "run_times": {"this_property": ["r²SCAN single point with band energies, 2 runs (14 atoms, 4×4×4 k-mesh): 7 s (bands at 2 k-points) and 13 s (bands at 67 k-points) on 4 vCPUs (AMD EPYC).", "r²SCAN single point with band energies, 4 runs (14 atoms, 4×4×4 k-mesh): from 7 s (bands at 278 k-points) to 14 s (bands at 320 k-points) on 16 vCPUs (AMD EPYC), summing to 43 s.", "BoltzTraP2, band interpolation and Boltzmann transport (14 atoms, 7 bands, 552 irreducible k-points): 9 s on 4 vCPUs (AMD EPYC).", "Together these used 13 vCPU-minutes."]}}